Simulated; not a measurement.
{"formula": "W4Al17", "space_group": "C2/c", "property": "Bader charges", "method": {"name": "r²SCAN, with Bader's analysis of an all-electron density by linearised augmented plane waves (LAPW), on the structure that was relaxed by PAW", "program": "The DFT code, after a first analysis in the DFT code", "known_error": "LAPW is used since a transition metal here has several Al neighbours, and the boundary between them is sensitive to the density near Al. We give no figure for LAPW's own error, and these values are for one functional, one volume and one k-mesh, and for its default basis. The DFT code warns that the density near some atoms is so flat that even a small error or strain could create a maximum there, and change an atom's charge by over 1 e."}, "notes": ["Sites are numbered by element in the order of the structure's list, and are given only where an element's atoms differ by 0.05 e or more.", "A Bader charge is not an oxidation state: in a salt it's usually smaller, and in an alloy it also counts how the atoms share the space.", "Our own script averages the atoms' charges, and gives any maximum of the density on a bond between two like atoms of a non-metal or metalloid to those atoms.", "Electrons between the atoms, as in an electride, count as an atom's unless the density has a maximum there.", "The values leave out spin–orbit coupling."], "structure": {"cell": {"a": 9.144, "b": 4.892, "c": 28.691, "beta": 96.59}, "sites": [["W", "8f", 0.1135, 0.1419, 0.4594], ["W", "8f", 0.2048, 0.3433, 0.8204], ["Al", "4e", 0, 0.8146, 0.25], ["Al", "8f", 0.0311, 0.3275, 0.2009], ["Al", "8f", 0.0599, 0.1715, 0.6556], ["Al", "8f", 0.0966, 0.317, 0.1058], ["Al", "8f", 0.1268, 0.3613, 0.0068], ["Al", "8f", 0.124, 0.1639, 0.5546], ["Al", "8f", 0.1343, 0.3462, 0.914], ["Al", "8f", 0.1831, 0.1619, 0.3695], ["Al", "8f", 0.2273, 0.1577, 0.2729]], "relaxed_in": "r²SCAN", "starting_structure": "a guess, made by putting other elements into another crystal's structure, and relaxing or resizing it with learned potentials"}, "values": {"mean_charges_e": {"W": -4.35, "Al": 1.02}, "charges_of_unlike_sites_e": {"W1": -4.3, "W2": -4.4, "Al1": 0.7, "Al2": 0.73, "Al3": 0.59, "Al4": 0.72, "Al5": 1.34, "Al6": 1.21, "Al7": 1.23, "Al8": 1.32, "Al9": 1.21}, "mean_basin_volumes_Å3": {"W": 35.9, "Al": 10.3}}, "ground_state": {"method": "r²SCAN", "program": "dft", "energy_above_hull_meV_per_atom": 8, "magnetic_order": "none"}, "notes_on_the_results": {"notes": ["No other run in this record confirms LAPW's figures."]}, "run_times": {"this_property": ["r²SCAN single point with Bader charges (42 atoms, 160 k-points): 4.2 min on 16 vCPUs (AMD EPYC).", "r²SCAN all-electron LAPW single point with Bader charges (42 atoms, 160 k-points): 6.5 min on 16 vCPUs (Intel Xeon).", "Together these used 2.9 vCPU-hours."]}}